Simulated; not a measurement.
{"formula": "Fr2TlCl3", "space_group": "R-3c", "property": "Bader charges", "method": {"name": "r²SCAN+rVV10, with Bader's analysis of the density", "program": "our DFT code", "known_error": "In our tests on over 100 crystals, our DFT code's and VASP's mean charges of an element differed by 0.01 e in the median, and by about 0.3 e at most, in perchlorates, where our DFT code's match a calculation with all the electrons."}, "notes": ["A Bader charge is not an oxidation state: in a salt it's usually smaller, and in an alloy it also counts how the atoms share the space.", "Our own script averages the atoms' charges, and gives any maximum of the density on a bond between two like atoms of a non-metal or metalloid to those atoms.", "The values leave out spin–orbit coupling.", "The remaining notes are on the crystal's structure and ground state.", "Nearly all the compounds of Fr from which the hull is built are copies of like elements' compounds, so a missing competing phase is likelier than usual.", "Without spin–orbit coupling, the gap in r²SCAN+rVV10 of a halide of Tl or Pb is typically about 10% too narrow.", "With spin–orbit coupling a gap in r²SCAN+rVV10 is usually too narrow, so it needn't be nearer the real one than the gap without."], "values": {"mean_charges_e": {"Fr": 0.86, "Tl": 0.73, "Cl": -0.82}, "mean_basin_volumes_Å3": {"Fr": 42.2, "Tl": 34.9, "Cl": 36.9}}, "structure": {"cell": {"a": 7.992, "c": 25.463}, "sites": [["Fr", "12c", 0, 0, 0.1727], ["Tl", "6b", 0, 0, 0], ["Cl", "18e", 0.371, 0, 0.25]], "relaxed_in": "r²SCAN+rVV10", "starting_structure": "a guess, made by putting other elements into another crystal's structure, with its cell estimated from like compounds, by learned potentials and a fit to DFT's volumes"}, "ground_state": {"method": "r²SCAN+rVV10", "program": "our DFT code", "energy_above_hull_meV_per_atom": 82, "magnetic_order": "none"}, "run_times": {"this_property": ["Our DFT code, r²SCAN+rVV10 single point with Bader charges (12 atoms, 108 k-points): 46 s on 4 vCPUs (Intel Xeon)."]}}